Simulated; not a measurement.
{"subject": "Diffusion of Ag along the coincidence interface of Cu(111) with Ta-terminated WC-type TaN(0001)", "series": ["Solutes and the host's own atoms diffusing along the coincidence interface of Cu(111) with Ta-terminated WC-type TaN(0001), in which the moving element changes", "Diffusion of Ag along interfaces of Cu (fcc), in which the liner or cap changes"], "method": "Plane-wave PAW r²SCAN, at a cutoff of 510 eV, with no spin–orbit coupling, zero-point energy, tunnelling or entropy. The periodic cell has 147 sites and one defect, 8.8 Å from its images. Its size is fixed, as are the atoms at its second interface, 14.7 Å away through the Cu and 11.0 Å on the other side. The perfect crystal's cell has 108 sites, and meshes that are about as dense. A learned potential proposed the defect's forms and the hops between them, some of several atoms at once, from 4.5 Å into the Cu, where heights are negative, to 1.0 Å beyond the interface. The guest wasn't tried on the sites of the TaN or inside that, where it may lie lower. An optimiser of ours then relaxed on r²SCAN's forces the forms that might be lowest, and the forms and saddles of the lowest routes, aiming at 0.03 eV/Å, on 6 k-points and with a Gaussian smearing of 0.25 eV. Those runs had no spin. It passed by those of the host's hops that the potential, corrected by the case's DFT results, put about 0.3 eV or more under their route's top. Hops in which atoms pass from site to site in a ring round the cell were left out. Each relaxed hop was traced from end to end, in steps that move no atom by more than about 1 Å, so a short one may have no points but its ends and its top. No frequencies were calculated. Each energy is a single point on 33 k-points, with a search for lower electronic states, extrapolated from a smearing of 0.15 eV. There the program solves a few k-points and interpolates to the rest, and the search's trials take a coarser mesh. The other methods are such single points on r²SCAN's deciding structures, on 33 k-points, scaled to their own volume of Cu: PBEsol (480 eV, lengths × 0.9964) and RPBE (480 eV, lengths × 1.0269). Lengths, charges and moments are r²SCAN's. A route is a chain of hops that carries Ag on without end, at least partly along the named direction, and its migration barrier is its highest point over that defect's lowest form. A guest and its vacancy or extra atom travel together, within about half the cell's width, so routes on which they part are left out. Each activation energy counts from the lowest state in its own cell, so where the interface binds the mover it can have a higher one than the crystal and still carry more. An activation energy adds the cost of forming that defect from the lowest state of Ag in the same cell, with the host's atoms taken from or given to the perfect crystal.", "known_errors": "In random cases without a gap, a second search, twice as hard and on another potential, changed the easiest direction's value by 0.03 eV on average (2% of the mean value), and by over 0.1 eV in 4 of 32, and the other direction's by 0.02 eV on average (1% of the mean value), and by over 0.1 eV in 3 of 32. In tests, mostly of metals' grain boundaries, a new search in a cell of about twice the area changed the easiest direction's value by 0.15 eV on average (8% of the mean value), and by over 0.1 eV in 7 of 12, and the other direction's by 0.13 eV on average (6% of the mean value), and by over 0.1 eV in 3 of 11. One ordered boundary or interface at 0 K isn't a real one, which is more disordered and has many routes.", "lab_check": "This sort missed its lab check, of activation energies along wires' interfaces. Differences between liners or caps were off by 0.39 eV, or 128% of their measured size. Real liners and caps are often amorphous, and ours are crystals.", "clean_interface": {"method": "r²SCAN", "surface_cells_of_wire_and_partner": [4, 3], "angle_between_their_shortest_lattice_vectors_deg": 30.0, "wire_strain_percent": 0, "partner_principal_strains_percent": [-0.6, -0.6], "wire_thickness_A": 14.7, "partner_thickness_A": 11.0, "wire_atoms_in_a_full_layer": 12, "wire_atoms_added_at_the_interface": 0, "wires_outer_layers": [{"atoms": 12, "spacing_from_the_partners_first_layer_A": 2.31}], "pairs_across_the_interface": {"Cu-N": {"shortest_A": 3.84}, "Cu-Ta": {"shortest_A": 2.54, "within_3.62_A": {"pairs_per_nm2": 54.2, "mean_A": 2.9}}}, "work_of_separation_J_m2": 3.86, "work_of_parting_one_layer_within_the_wire_J_m2": 3.1, "found_by": "learned potentials' searches over translations and the number of the wire's atoms, with the lowest forms relaxed in r²SCAN. The orientation and termination were chosen, and the interface was kept sharp."}, "in_the_perfect_crystal": [{"defect": "Ag on a site", "searched": {"PET-MAD": {"starts": 5, "forms": 1}, "r²SCAN": {"forms": 1}}, "forms": [{"form": "A", "Ag": {"neighbours_A": {"Cu": [2.59, 2.59, 2.59, 2.59, 2.59, 2.59, 2.59, 2.59, 2.59, 2.59, 2.59, 2.6]}, "next_atom_beyond_those_A": 3.57, "Voronoi_volume_A3": 12.3, "from_the_nearest_Cu_site_A": 0.0, "Bader_charge_e": -0.17}, "over_the_lowest_form_eV": {"r²SCAN": 0.0}}], "lowest_form_over_the_lowest_state_of_Ag_here_eV": {"r²SCAN": 0.0, "PBEsol": 0.0, "RPBE": 0.0}}, {"defect": "Ag in place of Cu, with one Cu vacancy", "searched": {"PET-MAD": {"starts": 20, "forms": 6, "paths": 13}, "r²SCAN": {"forms": 2, "paths": 2, "further_tops_looked_at": 1}}, "forms": [{"form": "A", "Ag": {"neighbours_A": {"Cu": [2.55, 2.55, 2.55, 2.55, 2.59, 2.59, 2.63, 2.64, 2.64, 2.64, 2.69]}, "next_atom_beyond_those_A": 3.43, "Voronoi_volume_A3": 13.5, "from_the_nearest_Cu_site_A": 0.14, "Bader_charge_e": -0.15}, "emptiest_Cu_site_before_it_was_emptied": {"neighbours_A": {"Cu": [2.53, 2.53, 2.53, 2.53, 2.53, 2.53, 2.53, 2.53, 2.53, 2.53, 2.53, 2.53]}, "next_atom_beyond_those_A": 3.58, "Voronoi_volume_A3": 11.4}, "nearest_atom_to_that_site_now_A": 2.38, "Ag_to_that_A": 2.38, "over_the_lowest_form_eV": {"r²SCAN": 0.0}}, {"form": "B", "Ag": {"neighbours_A": {"Cu": [2.58, 2.59, 2.59, 2.59, 2.59, 2.59, 2.6, 2.6, 2.6, 2.6, 2.6, 2.6]}, "next_atom_beyond_those_A": 3.56, "Voronoi_volume_A3": 12.3, "from_the_nearest_Cu_site_A": 0.02, "Bader_charge_e": -0.17}, "emptiest_Cu_site_before_it_was_emptied": {"neighbours_A": {"Cu": [2.53, 2.53, 2.53, 2.53, 2.53, 2.53, 2.53, 2.53, 2.53, 2.53, 2.53, 2.53]}, "next_atom_beyond_those_A": 3.58, "Voronoi_volume_A3": 11.4}, "nearest_atom_to_that_site_now_A": 2.45, "Ag_to_that_A": 4.36, "over_the_lowest_form_eV": {"r²SCAN": 0.15}}], "lowest_form_over_the_lowest_state_of_Ag_here_eV": {"r²SCAN": 1.0, "PBEsol": 1.11, "RPBE": 0.87}, "main_hops": [{"hop": 1, "between_forms": ["A", "A"], "atoms_that_move_A": [["Ag", 2.24]], "Ag_at_the_top": {"neighbours_A": {"Cu": [2.44, 2.44, 2.44, 2.44, 2.77, 2.77, 2.77, 2.77]}, "next_atom_beyond_those_A": 3.3, "Voronoi_volume_A3": 15.3, "Bader_charge_e": -0.05}, "top_over_its_two_ends_eV": {"r²SCAN": [0.63, 0.63]}, "top_over_the_lowest_form_eV": {"r²SCAN": 0.63}}, {"hop": 2, "between_forms": ["A", "B"], "atoms_that_move_A": [["Cu", 2.43]], "Cu_at_the_top": {"neighbours_A": {"Cu": [2.34, 2.34, 2.34, 2.34]}, "next_atom_beyond_those_A": 2.72, "Voronoi_volume_A3": 14.4, "Bader_charge_e": 0.08}, "top_over_its_two_ends_eV": {"r²SCAN": [0.8, 0.65]}, "top_over_the_lowest_form_eV": {"r²SCAN": 0.8}}], "lowest_route_in_any_direction": {"hops_in_a_repeat": 7, "repeat_A": 2.53, "highest_hop": 2, "migration_barrier_eV": {"r²SCAN": 0.8, "PBEsol": 0.81, "RPBE": 0.69}}}, {"defect": "Ag as an interstitial, or on a site beside an interstitial Cu atom", "not_calculated": "The learned potential put this defect's forms, and any routes that it found, over 1 eV above another's."}], "at_the_interface": [{"defect": "Ag on a site", "searched": {"PET-MAD": {"starts": 20, "forms": 4}, "r²SCAN": {"forms": 3}}, "forms": [{"form": "A", "Ag": {"height_A": -3.23, "neighbours_A": {"Cu": [2.55, 2.55, 2.58, 2.58, 2.59, 2.59, 2.6, 2.61, 2.62, 2.62, 2.63, 2.68]}, "next_atom_beyond_those_A": 3.4, "Voronoi_volume_A3": 12.4, "from_the_nearest_Cu_site_A": 0.05, "Bader_charge_e": -0.18}, "over_the_lowest_form_eV": {"r²SCAN": 0.0}}, {"form": "B", "Ag": {"height_A": -3.22, "neighbours_A": {"Cu": [2.56, 2.56, 2.56, 2.61, 2.61, 2.61, 2.61, 2.61, 2.61, 2.61, 2.61, 2.61]}, "next_atom_beyond_those_A": 3.58, "Voronoi_volume_A3": 12.4, "from_the_nearest_Cu_site_A": 0.02, "Bader_charge_e": -0.18}, "over_the_lowest_form_eV": {"r²SCAN": 0.01}}], "lowest_form_over_the_lowest_state_of_Ag_here_eV": {"r²SCAN": 0.0, "PBEsol": 0.0, "RPBE": 0.0}}, {"defect": "Ag in place of Cu, with one Cu vacancy", "searched": {"PET-MAD": {"starts": 96, "forms": 69, "paths": 104}, "r²SCAN": {"forms": 10, "paths": 9}}, "forms": [{"form": "A", "Ag": {"height_A": -2.95, "neighbours_A": {"Cu": [2.57, 2.57, 2.59, 2.59, 2.62, 2.63, 2.66, 2.7, 2.7, 2.73, 2.75, 2.97, 3.02, 3.04]}, "next_atom_beyond_those_A": 3.68, "Voronoi_volume_A3": 13.4, "from_the_nearest_Cu_site_A": 0.31, "Bader_charge_e": -0.13}, "emptiest_Cu_site_before_it_was_emptied": {"height_A": -1.12, "neighbours_A": {"Cu": [2.36, 2.36, 2.36, 2.57, 2.57, 2.57, 2.7, 2.7, 2.7], "Ta": [2.82, 2.82, 2.82]}, "next_atom_beyond_those_A": 3.6, "Voronoi_volume_A3": 12.3}, "nearest_atom_to_that_site_now_A": 1.48, "Ag_to_that_A": 4.15, "host_atoms_well_off_their_sites": 3, "over_the_lowest_form_eV": {"r²SCAN": 0.0}}, {"form": "B", "Ag": {"height_A": -2.96, "neighbours_A": {"Cu": [2.57, 2.58, 2.58, 2.59, 2.63, 2.64, 2.66, 2.68, 2.7, 2.73, 2.77, 2.96, 3.03, 3.04]}, "next_atom_beyond_those_A": 3.68, "Voronoi_volume_A3": 13.4, "from_the_nearest_Cu_site_A": 0.3, "Bader_charge_e": -0.12}, "emptiest_Cu_site_before_it_was_emptied": {"height_A": -1.16, "neighbours_A": {"Cu": [2.36, 2.48, 2.54, 2.54, 2.54, 2.55, 2.55, 2.61, 2.7], "Ta": [2.54]}, "next_atom_beyond_those_A": 3.12, "Voronoi_volume_A3": 12.6}, "nearest_atom_to_that_site_now_A": 1.45, "Ag_to_that_A": 4.08, "host_atoms_well_off_their_sites": 8, "over_the_lowest_form_eV": {"r²SCAN": 0.04}}, {"form": "C", "Ag": {"height_A": -1.19, "neighbours_A": {"Cu": [2.46, 2.5, 2.61, 2.63, 2.65, 2.79, 2.8, 2.88], "Ta": [2.66, 2.91]}, "next_atom_beyond_those_A": 3.14, "Voronoi_volume_A3": 14.8, "from_the_nearest_Cu_site_A": 0.43, "Bader_charge_e": -0.35}, "emptiest_Cu_site_before_it_was_emptied": {"height_A": -1.12, "neighbours_A": {"Cu": [2.36, 2.36, 2.36, 2.57, 2.57, 2.57, 2.7, 2.7, 2.7], "Ta": [2.82, 2.82, 2.82]}, "next_atom_beyond_those_A": 3.6, "Voronoi_volume_A3": 12.3}, "nearest_atom_to_that_site_now_A": 1.4, "Ag_to_that_A": 3.96, "host_atoms_well_off_their_sites": 3, "over_the_lowest_form_eV": {"r²SCAN": 0.23}}, {"form": "D", "Ag": {"height_A": -1.16, "neighbours_A": {"Cu": [2.49, 2.53, 2.56, 2.59, 2.61, 2.64, 2.66, 2.7], "Ta": [2.68, 2.91]}, "next_atom_beyond_those_A": 3.28, "Voronoi_volume_A3": 14.4, "from_the_nearest_Cu_site_A": 0.4, "Bader_charge_e": -0.39}, "emptiest_Cu_site_before_it_was_emptied": {"height_A": -1.16, "neighbours_A": {"Cu": [2.36, 2.48, 2.54, 2.54, 2.54, 2.55, 2.55, 2.61, 2.7], "Ta": [2.54]}, "next_atom_beyond_those_A": 3.12, "Voronoi_volume_A3": 12.6}, "nearest_atom_to_that_site_now_A": 1.88, "Ag_to_that_A": 2.32, "over_the_lowest_form_eV": {"r²SCAN": 0.42}}], "lowest_form_over_the_lowest_state_of_Ag_here_eV": {"r²SCAN": 0.41, "PBEsol": 0.51, "RPBE": 0.34}, "main_hops": [{"hop": 1, "between_forms": ["one that isn't listed", "D"], "atoms_that_move_A": [["Cu", 1.13], ["Ag", 0.9], ["Cu", 0.88], ["Cu", 0.83]], "Ag_at_the_top": {"height_A": -1.15, "neighbours_A": {"Cu": [2.39, 2.48, 2.51, 2.57, 2.64, 2.65, 2.66, 2.67], "Ta": [2.68]}, "next_atom_beyond_those_A": 3.01, "Voronoi_volume_A3": 13.6, "Bader_charge_e": -0.41}, "top_over_the_lowest_form_eV": {"r²SCAN": 0.66}}, {"hop": 2, "between_forms": ["one that isn't listed", "one that isn't listed"], "atoms_that_move_A": [["Ag", 1.93], ["Cu", 1.66], ["Cu", 1.1], ["Cu", 0.82]], "Ag_at_the_top": {"height_A": -1.2, "neighbours_A": {"Cu": [2.46, 2.47, 2.51, 2.63, 2.69, 2.75], "Ta": [2.7, 2.93]}, "next_atom_beyond_those_A": 3.15, "Voronoi_volume_A3": 15.8, "Bader_charge_e": -0.31}, "top_over_the_lowest_form_eV": {"r²SCAN": 0.67}}, {"hop": 3, "between_forms": ["D", "one that isn't listed"], "atoms_that_move_A": [["Cu", 2.59], ["Cu", 1.8], ["Cu", 1.07]], "Cu_at_the_top": {"height_A": -1.15, "neighbours_A": {"Cu": [2.3, 2.33, 2.4, 2.46, 2.59, 2.81], "Ta": [2.6, 2.88]}, "next_atom_beyond_those_A": 3.1, "Voronoi_volume_A3": 14.3, "Bader_charge_e": -0.18}, "top_over_the_lowest_form_eV": {"r²SCAN": 0.69}}, {"hop": 4, "between_forms": ["C", "D"], "atoms_that_move_A": [["Ag", 1.9], ["Cu", 1.6], ["Cu", 1.11], ["Cu", 0.91]], "Ag_at_the_top": {"height_A": -1.21, "neighbours_A": {"Cu": [2.42, 2.5, 2.52, 2.65, 2.73, 2.93, 3.03], "Ta": [2.69, 2.96]}, "next_atom_beyond_those_A": 3.15, "Voronoi_volume_A3": 15.9, "Bader_charge_e": -0.29}, "top_over_its_two_ends_eV": {"r²SCAN": [0.47, 0.29]}, "top_over_the_lowest_form_eV": {"r²SCAN": 0.71}}], "lowest_route_along_[-101]": {"hops_in_a_repeat": 12, "repeat_A": {"[-101]": 2.53, "[1-21]": 4.38}, "highest_hop": 4, "migration_barrier_eV": {"r²SCAN": 0.71, "PBEsol": 0.71, "RPBE": 0.64}}, "lowest_route_along_[1-21]": {"hops_in_a_repeat": 12, "repeat_A": {"[-101]": 2.53, "[1-21]": 4.38}, "highest_hop": 4, "migration_barrier_eV": {"r²SCAN": 0.71, "PBEsol": 0.71, "RPBE": 0.64}}}, {"defect": "Ag as an interstitial, or on a site beside an interstitial Cu atom", "no_result": "No form of it was relaxed at the interface in an otherwise unchanged host."}], "result": {"in the perfect crystal": {"carried_in_r²SCAN_by": "Ag in place of Cu, with one Cu vacancy", "activation_energy_eV": {"r²SCAN": 1.8, "PBEsol": 1.92, "RPBE": 1.56}}, "along [-101]": {"carried_in_r²SCAN_by": "Ag in place of Cu, with one Cu vacancy", "activation_energy_eV": {"r²SCAN": 1.11, "PBEsol": 1.22, "RPBE": 0.99}}, "along [1-21]": {"carried_in_r²SCAN_by": "Ag in place of Cu, with one Cu vacancy", "activation_energy_eV": {"r²SCAN": 1.11, "PBEsol": 1.22, "RPBE": 0.99}}, "segregation_energy_eV_negative_if_bound": {"r²SCAN": -0.02, "PBEsol": -0.03, "RPBE": -0.1}, "easiest_top_over_the_lowest_state_in_the_perfect_crystal_eV": {"r²SCAN": 1.09, "PBEsol": 1.19, "RPBE": 0.89}, "easiest_direction_less_the_perfect_crystal_eV": {"r²SCAN": -0.69, "PBEsol": -0.7, "RPBE": -0.57}, "agreement": "The methods agree on the sign. In r²SCAN, PBEsol and RPBE the activation energy is lower along the interface. They span 0.13 eV, or 19% of the largest.", "with_the_segregation_energy_counted": {"about": "That difference plus the segregation energy is the change in the activation energy of the flux of Ag, while it's dilute and in equilibrium with the perfect crystal. A strongly bound one soon fills its sites, and then gains less.", "easiest_direction_less_the_perfect_crystal_eV": {"r²SCAN": -0.71, "PBEsol": -0.73, "RPBE": -0.67}, "agreement": "The methods agree on the sign. In r²SCAN, PBEsol and RPBE that flux has a lower activation energy along the interface. They span 0.06 eV, or 8% of the largest."}, "log10_rates": {"about": "The common logarithm of (kT/h) exp(−E/kT), per second, with that activation energy as E. The prefactor is assumed, and entropies and correlation are left out, so it may be off by a few powers of ten.", "at_100_C": {"easiest direction": {"r²SCAN": -2.1, "PBEsol": -3.6, "RPBE": -0.5, "spread": 3.1}, "perfect crystal": {"r²SCAN": -11.4, "PBEsol": -13.0, "RPBE": -8.2, "spread": 4.8}}, "at_400_C": {"easiest direction": {"r²SCAN": 4.8, "PBEsol": 4.0, "RPBE": 5.7, "spread": 1.7}, "perfect crystal": {"r²SCAN": -0.3, "PBEsol": -1.2, "RPBE": 1.5, "spread": 2.7}}}}, "structures": {"of": "Ag in place of Cu, with one Cu vacancy, at the interface, relaxed in r²SCAN", "cell_A": [[7.5849, 4.3791, 0.0], [-7.5849, 4.3791, 0.0], [0.0, 0.0, 25.7241]], "interface_at_z_A": 12.86, "symbols": "N N N Ta Ta Ta N N N Ta Ta Ta N N N Ta Ta Ta Cu Cu Cu Cu Cu Cu Cu Cu Cu Cu Cu Cu Ta Ta Ta N N N Ta Ta Ta N N N Ta Ta Ta Ta Ta Ta N N N Ta Ta Ta N N N Ta Ta Ta Ta Ta Ta N N N Ta Ta Ta N N N Ta Ta Ta Cu Cu Cu Cu Cu Cu Cu Cu Cu Cu Cu Cu Cu Cu Cu Cu Cu Cu Cu Cu Cu Cu Cu Cu Cu Cu Cu Cu Cu Cu Cu Cu Cu Cu Cu Cu Cu Cu Cu Cu Cu Cu Cu Cu Cu Cu Cu Cu Cu Cu Cu Cu Cu Cu Cu Cu Cu Cu Cu Cu Cu Cu Cu Cu Cu Cu Cu Cu Cu Cu Ag", "lowest_form_A": [[2.48, 4.38, 21.23], [2.49, 1.46, 21.23], [-0.05, 2.93, 21.23], [1.62, 0.02, 22.7], [4.19, 1.46, 22.7], [1.63, 2.9, 22.7], [-0.05, 8.76, 21.23], [-0.04, 5.84, 21.23], [-2.58, 7.31, 21.23], [-0.9, 4.4, 22.7], [1.66, 5.84, 22.7], [-0.9, 7.28, 22.7], [5.01, 8.76, 21.23], [5.01, 5.84, 21.23], [2.48, 7.31, 21.23], [4.15, 4.4, 22.7], [6.72, 5.84, 22.7], [4.15, 7.28, 22.7], [0.8, 1.46, 24.98], [-0.38, 3.5, 25.01], [2.15, 3.8, 25.01], [3.15, 1.46, 25.01], [-1.73, 5.84, 24.98], [-2.91, 7.88, 25.01], [-0.38, 8.18, 25.01], [0.62, 5.84, 25.01], [3.32, 5.84, 24.98], [2.14, 7.88, 25.01], [4.68, 8.18, 25.01], [5.68, 5.84, 25.01], [1.63, -0.03, 13.97], [4.2, 1.45, 14.04], [1.66, 2.9, 13.94], [2.48, 4.37, 15.48], [2.48, 1.44, 15.45], [-0.04, 2.92, 15.45], [1.64, -0.0, 16.89], [4.16, 1.46, 16.91], [1.64, 2.91, 16.89], [5.01, -0.0, 18.36], [2.48, 1.46, 18.35], [-0.04, 2.92, 18.35], [1.64, 0.0, 19.8], [4.17, 1.46, 19.8], [1.64, 2.92, 19.8], [-0.89, 4.4, 14.02], [1.65, 5.83, 14.05], [-0.9, 7.28, 14.03], [-0.06, 8.76, 15.46], [-0.04, 5.84, 15.5], [-2.58, 7.3, 15.5], [-0.89, 4.37, 16.91], [1.64, 5.83, 16.92], [-0.89, 7.3, 16.91], [2.48, 4.37, 18.36], [-0.05, 5.84, 18.36], [-2.58, 7.3, 18.36], [-0.89, 4.38, 19.8], [1.64, 5.84, 19.81], [-0.89, 7.3, 19.8], [4.16, 4.38, 14.04], [6.68, 5.85, 13.96], [4.16, 7.28, 14.05], [5.01, 8.75, 15.5], [5.01, 5.84, 15.49], [2.48, 7.3, 15.49], [4.17, 4.38, 16.92], [6.7, 5.84, 16.89], [4.17, 7.3, 16.92], [7.54, 4.38, 18.35], [5.01, 5.84, 18.36], [2.48, 7.3, 18.36], [4.17, 4.38, 19.81], [6.7, 5.84, 19.8], [4.17, 7.3, 19.81], [2.03, 0.72, 1.38], [0.83, 2.93, 1.38], [3.32, 2.94, 1.36], [4.57, 0.79, 1.37], [3.32, 0.04, 3.44], [2.06, 2.22, 3.45], [-0.46, 2.23, 3.45], [0.78, 0.04, 3.45], [0.79, 1.51, 5.55], [-0.47, 3.7, 5.52], [2.04, 3.7, 5.52], [3.32, 1.51, 5.52], [2.06, 0.79, 7.63], [0.77, 3.0, 7.63], [3.32, 2.99, 7.57], [4.59, 0.78, 7.55], [3.36, -0.01, 9.65], [-0.57, 2.23, 9.8], [0.78, 0.02, 9.76], [2.36, 4.65, 11.84], [3.1, 0.9, 11.84], [0.69, 1.36, 11.85], [0.06, 3.68, 11.76], [-0.5, 5.1, 1.37], [-1.7, 7.31, 1.37], [0.79, 7.32, 1.36], [2.04, 5.17, 1.37], [0.79, 4.42, 3.44], [-0.47, 6.6, 3.44], [-3.0, 6.61, 3.43], [-1.74, 4.41, 3.44], [-1.74, 5.89, 5.49], [-3.01, 8.08, 5.49], [-0.47, 8.09, 5.51], [0.79, 5.9, 5.5], [-0.47, 5.2, 7.55], [-1.75, 7.37, 7.53], [0.79, 7.38, 7.58], [2.06, 5.18, 7.56], [0.79, 4.58, 9.65], [-0.53, 6.7, 9.61], [-2.96, 6.57, 9.59], [-1.66, 4.45, 9.61], [-0.87, 8.36, 11.73], [0.53, 6.3, 11.77], [-1.76, 5.84, 11.74], [-3.36, 7.54, 11.77], [4.56, 5.1, 1.37], [3.36, 7.31, 1.37], [5.85, 7.32, 1.36], [7.1, 5.17, 1.37], [5.85, 4.42, 3.44], [4.59, 6.59, 3.44], [2.06, 6.62, 3.44], [3.3, 4.41, 3.44], [3.32, 5.89, 5.49], [2.06, 8.09, 5.52], [4.59, 8.07, 5.5], [5.86, 5.89, 5.51], [4.58, 5.18, 7.54], [3.32, 7.36, 7.55], [5.86, 7.36, 7.59], [7.12, 5.18, 7.63], [5.78, 4.46, 9.6], [4.56, 6.67, 9.64], [2.03, 6.64, 9.63], [3.38, 4.53, 9.64], [5.14, 7.99, 11.76], [4.83, 5.6, 11.82], [2.77, 7.21, 11.84], [2.06, 2.34, 9.91]], "top_of_the_easiest_route_A": [[2.48, 4.38, 21.23], [2.49, 1.46, 21.23], [-0.05, 2.93, 21.23], [1.62, 0.02, 22.7], [4.19, 1.46, 22.7], [1.63, 2.9, 22.7], [-0.05, 8.76, 21.23], [-0.04, 5.84, 21.23], [-2.58, 7.31, 21.23], [-0.9, 4.4, 22.7], [1.66, 5.84, 22.7], [-0.9, 7.28, 22.7], [5.01, 8.76, 21.23], [5.01, 5.84, 21.23], [2.48, 7.31, 21.23], [4.15, 4.4, 22.7], [6.72, 5.84, 22.7], [4.15, 7.28, 22.7], [0.8, 1.46, 24.98], [-0.38, 3.5, 25.01], [2.15, 3.8, 25.01], [3.15, 1.46, 25.01], [-1.73, 5.84, 24.98], [-2.91, 7.88, 25.01], [-0.38, 8.18, 25.01], [0.62, 5.84, 25.01], [3.32, 5.84, 24.98], [2.14, 7.88, 25.01], [4.68, 8.18, 25.01], [5.68, 5.84, 25.01], [1.63, 0.06, 14.0], [4.19, 1.48, 14.01], [1.63, 2.95, 13.96], [2.46, 4.41, 15.48], [2.49, 1.5, 15.46], [-0.04, 2.95, 15.48], [1.64, 0.02, 16.91], [4.16, 1.48, 16.91], [1.64, 2.94, 16.9], [5.01, 0.02, 18.36], [2.48, 1.48, 18.35], [-0.04, 2.94, 18.36], [1.64, 0.01, 19.8], [4.16, 1.47, 19.8], [1.64, 2.93, 19.8], [-0.9, 4.41, 14.04], [1.62, 5.92, 14.03], [-0.93, 7.33, 14.02], [-0.05, 8.79, 15.49], [-0.06, 5.87, 15.49], [-2.59, 7.32, 15.49], [-0.89, 4.4, 16.91], [1.63, 5.86, 16.91], [-0.89, 7.32, 16.92], [2.48, 4.39, 18.36], [-0.05, 5.86, 18.36], [-2.58, 7.31, 18.36], [-0.89, 4.39, 19.81], [1.64, 5.85, 19.81], [-0.89, 7.31, 19.81], [4.14, 4.42, 14.04], [6.71, 5.88, 14.04], [4.15, 7.3, 14.01], [5.01, 8.77, 15.49], [5.01, 5.86, 15.5], [2.48, 7.34, 15.48], [4.16, 4.4, 16.92], [6.7, 5.86, 16.91], [4.17, 7.32, 16.91], [7.54, 4.39, 18.36], [5.01, 5.86, 18.36], [2.48, 7.32, 18.36], [4.16, 4.39, 19.81], [6.69, 5.85, 19.81], [4.17, 7.31, 19.81], [2.04, 0.65, 1.36], [0.84, 2.86, 1.36], [3.32, 2.88, 1.36], [4.57, 0.72, 1.37], [3.32, -0.09, 3.44], [2.06, 2.09, 3.43], [-0.47, 2.1, 3.42], [0.79, -0.11, 3.42], [0.79, 1.29, 5.46], [-0.48, 3.5, 5.46], [2.07, 3.51, 5.49], [3.32, 1.34, 5.51], [2.07, 0.55, 7.53], [0.79, 2.68, 7.46], [3.33, 2.76, 7.63], [4.58, 0.56, 7.58], [3.31, -0.18, 9.65], [2.01, 1.99, 9.6], [-0.5, 1.91, 9.61], [0.85, -0.22, 9.59], [2.96, 1.46, 11.76], [0.65, 1.22, 11.73], [-0.78, 3.11, 11.77], [-0.49, 5.03, 1.36], [-1.7, 7.24, 1.37], [0.8, 7.24, 1.36], [2.05, 5.1, 1.37], [0.8, 4.28, 3.42], [-0.46, 6.46, 3.42], [-3.0, 6.49, 3.44], [-1.74, 4.29, 3.42], [-1.74, 5.71, 5.48], [-3.0, 7.9, 5.54], [-0.47, 7.87, 5.49], [0.81, 5.69, 5.48], [-0.49, 4.94, 7.48], [-1.74, 7.11, 7.58], [0.82, 7.11, 7.55], [2.09, 4.93, 7.55], [0.74, 4.07, 9.36], [-0.4, 6.33, 9.59], [-2.99, 6.31, 9.73], [-1.7, 4.18, 9.63], [-0.16, 7.76, 11.64], [-1.34, 5.68, 11.76], [-2.87, 7.55, 11.85], [4.57, 5.03, 1.37], [3.36, 7.24, 1.37], [5.85, 7.25, 1.36], [7.1, 5.09, 1.37], [5.85, 4.28, 3.44], [4.6, 6.47, 3.44], [2.07, 6.48, 3.43], [3.32, 4.29, 3.45], [3.34, 5.71, 5.52], [2.07, 7.88, 5.49], [4.59, 7.9, 5.51], [5.85, 5.7, 5.52], [4.6, 4.94, 7.65], [3.34, 7.13, 7.6], [5.85, 7.12, 7.58], [7.11, 4.9, 7.56], [5.86, 4.08, 9.67], [4.6, 6.4, 9.74], [2.1, 6.32, 9.64], [3.32, 4.14, 9.8], [4.58, 8.38, 11.75], [5.75, 5.33, 11.74], [3.46, 5.66, 11.81], [2.24, 7.7, 11.76], [1.14, 4.75, 11.65]]}, "run_times": ["search for forms and paths on the learned potential PET-MAD, 17 runs (107 to 148 atoms): 2 to 5,897 s each on 8 vCPUs (AMD EPYC, Intel Xeon).", "search for forms and paths on the learned potential PET-MAD, 3 runs (146 to 148 atoms): 3 to 2,543 s each on 16 vCPUs (AMD EPYC).", "r²SCAN relaxations of forms, paths and saddles in the DFT code, in which at least one calculation stopped for want of memory, 20 runs: 528 to 1,661 s each on 8 vCPUs (AMD EPYC, AMD EPYC 9755, Intel Xeon, Intel Xeon 6975P-C).", "r²SCAN relaxations of forms, paths and saddles in the DFT code, 36 runs (146 to 148 atoms): 251 to 2,493 s each on 16 vCPUs (AMD EPYC, AMD EPYC 9755, Intel Xeon, Intel Xeon 6975P-C, Intel Xeon Platinum 8488C).", "r²SCAN single point, with a search for lower electronic states, in the DFT code, 6 runs (107 to 147 atoms): 468 to 1,140 s each on 16 vCPUs (AMD EPYC, Intel Xeon).", "PBEsol stresses of the perfect crystal, for its lattice, in the DFT code (1 atoms): 4 s on 16 vCPUs (AMD EPYC).", "PBEsol single point, with a search for lower electronic states, in the DFT code, 10 runs (107 to 147 atoms): 24 to 37 s each on one H100.", "RPBE stresses of the perfect crystal, for its lattice, in the DFT code (1 atoms): 5 s on 16 vCPUs (AMD EPYC).", "RPBE single point, with a search for lower electronic states, in the DFT code, 10 runs (107 to 147 atoms): 23 to 36 s each on one H100.", "r²SCAN relaxations of forms, paths and saddles in the DFT code, 7 runs (107 to 146 atoms): 128 to 2,995 s each on 8 vCPUs (AMD EPYC, AMD EPYC 9755, Intel Xeon).", "r²SCAN single point, with a search for lower electronic states, in the DFT code, 10 runs (108 to 146 atoms): 42 to 69 s each on one H100.", "r²SCAN single point, with a search for lower electronic states, in the DFT code (147 atoms): 59 s on one H200.", "PBEsol single point, with a search for lower electronic states, in the DFT code (147 atoms): 34 s on one H200.", "RPBE single point, with a search for lower electronic states, in the DFT code (147 atoms): 35 s on one H200."]}